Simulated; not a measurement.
{"series": "Adsorption of the hydrogen halides on Ge(100)-(2×1), with one OH and one H on each dimer, and every OH on the same side of the row", "what_changes": "the halogen", "about": "These values are gathered from the members' own records, and the series may have further members that aren't given here. A pair of members is compared in the methods that have both. The methods disagree on it if two put it in opposite orders, each by more than any stated margin, and it's otherwise too close to tell if one is within that margin. Signs are counted likewise. A percentage is null where the mean size is within the margin. Agreement between methods doesn't show that they're right.", "quantities": [{"quantity": "adsorption energy, in eV", "methods_and_checks": ["Plane-wave PAW DFT, with one adsorbate in a periodic slab's cell. A learned potential proposed the poses, r²SCAN+rVV10 relaxed the best, and the other functionals took its lowest structure, which they relaxed again on metals and left as it was elsewhere, so another form may be lower in them. Each value is for the lowest structure found in which the adsorbate stays whole, counted from the clean slab and the free adsorbate, and is negative for binding. A member that reacted in every start, or in effect in its lowest structure, is missing. Reactions weren't searched for and no barrier was calculated, so a member with no remark on a lower product may be only metastable too. Members can also differ in their cell, as each one's coverage shows, and unlike surfaces in their slab's thickness and in how fully they're ended."], "members": [{"member": "HF", "note": "0.8 per nm²; hydrogen-bonded; its class is unchecked against measurements", "r²SCAN+rVV10": -0.81, "rev-vdW-DF2": -0.76, "RPBE-D3": -0.66, "HSE06-D3": -0.75, "ωB97M-V": -0.74}, {"member": "HCl", "note": "0.8 per nm²; hydrogen-bonded; the search also met a lower product of a reaction, at -1.23 eV in r²SCAN+rVV10; its class is unchecked against measurements", "r²SCAN+rVV10": -0.41, "rev-vdW-DF2": -0.39, "RPBE-D3": -0.32, "HSE06-D3": -0.39, "ωB97M-V": -0.35}, {"member": "HBr", "note": "0.8 per nm²; hydrogen-bonded; the search also met a lower product of a reaction, at -0.95 eV in r²SCAN+rVV10; its class is unchecked against measurements", "r²SCAN+rVV10": -0.32, "rev-vdW-DF2": -0.29, "RPBE-D3": -0.28, "HSE06-D3": -0.36, "ωB97M-V": -0.32}], "agreement": {"margin": 0.05, "all methods": {"on_each_member's_sign": {"agree": 3, "disagree": 0}, "on_each_pair's_order": {"agree": 2, "disagree": 0, "too_close_to_tell": 1}}, "rev-vdW-DF2 against r²SCAN+rVV10": {"on_each_member's_sign": {"agree": 3, "disagree": 0}, "on_each_pair's_order": {"agree": 3, "disagree": 0}, "mean_difference": 0.0333, "mean_absolute_difference_as_percent_of_the_mean_size": 6.5, "mean_absolute_difference_in_changes_between_members_as_percent_of_their_mean_size": 6.1}, "RPBE-D3 against r²SCAN+rVV10": {"on_each_member's_sign": {"agree": 3, "disagree": 0}, "on_each_pair's_order": {"agree": 2, "disagree": 0, "too_close_to_tell": 1}, "mean_difference": 0.0933, "mean_absolute_difference_as_percent_of_the_mean_size": 18.2, "mean_absolute_difference_in_changes_between_members_as_percent_of_their_mean_size": 22.4}, "HSE06-D3 against r²SCAN+rVV10": {"on_each_member's_sign": {"agree": 3, "disagree": 0}, "on_each_pair's_order": {"agree": 2, "disagree": 0, "too_close_to_tell": 1}, "mean_difference": 0.0133, "mean_absolute_difference_as_percent_of_the_mean_size": 7.8, "mean_absolute_difference_in_changes_between_members_as_percent_of_their_mean_size": 20.4}, "ωB97M-V against r²SCAN+rVV10": {"on_each_member's_sign": {"agree": 3, "disagree": 0}, "on_each_pair's_order": {"agree": 2, "disagree": 0, "too_close_to_tell": 1}, "mean_difference": 0.0433, "mean_absolute_difference_as_percent_of_the_mean_size": 8.4, "mean_absolute_difference_in_changes_between_members_as_percent_of_their_mean_size": 14.3}}}]}